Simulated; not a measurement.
{"formula": "Mg3TiPt2", "space_group": "Fd-3m", "property": "orbital make-up of the electronic states", "method": {"name": "r²SCAN, with Löwdin's projections of the states", "program": "our DFT code", "known_error": "In our tests on 61 crystals, our DFT code and VASP agreed within 0.05 eV on a centre and 1 point on a share nine times in ten, but another choice of orbitals often changes a share by 10 to 60% of itself, and typically moves a centre by 0.1 eV, or by 0.3 for an early metal's d and 0.7 for a metal's p."}, "notes": ["Our DFT code projects the states on free atoms' orbitals, made orthogonal by Löwdin's method, and our own script averages over energy, so counts and shares are approximate.", "A shell's centre is the mean energy of the middle 80% of its filled states, over all its element's atoms, and its marks are the means around their 10% and 90% points. Its count includes its share of the bonds, so a formally empty shell has one too.", "Energies are from the Fermi level, and states are counted down to −12 eV, or −17 for Ti 3d. A shell may have gaps between its marks, so its centre is a mean and needn't be a level. Weight in a distant band can pull a mark far out, and the centre too.", "Densities of states are of both spins, and are converged to about 5%, except beside narrow peaks and in dips. Those at the Fermi level are averaged over about 0.1 eV, so beside a steep edge they take in its tail.", "These states are calculated without spin–orbit coupling, which would split Pt 5d."], "caution": "Some of these results are doubtful; see the notes after them.", "values": {"filled_shells": {"Ti 3d": {"electrons_per_atom": 3.0, "centre_eV": -2.41, "lower_mark_eV": -5.1, "upper_mark_eV": -0.2}, "Pt 5d": {"electrons_per_atom": 9.2, "centre_eV": -3.75, "lower_mark_eV": -5.1, "upper_mark_eV": -2.4}}, "states_at_the_fermi_level_per_eV_per_atom": 0.48, "mean_states_per_eV_per_atom_in_ranges_from_the_fermi_level": {"−1.5 to 0 eV": 0.46, "−0.3 to 0 eV": 0.64, "0 to 0.3 eV": 0.41, "0 to 1.5 eV": 0.61}, "shares_at_the_fermi_level_percent": {"Ti 3d": 42, "Pt 5d": 14, "the rest": 44}, "states_at_the_fermi_level_per_eV_per_atom_of_its_element": {"Ti 3d": 1.2, "Pt 5d": 0.2}}, "structure": {"origin_choice": 2, "cell": {"a": 11.963}, "sites": [["Mg", "48f", 0.4308, 0.125, 0.125], ["Ti", "16c", 0, 0, 0], ["Pt", "32e", 0.2138, 0.2138, 0.2138]], "relaxed_in": "r²SCAN", "starting_structure": "a guess, made by putting other elements into another crystal's structure, and relaxing or resizing it with learned potentials"}, "ground_state": {"method": "r²SCAN", "program": "our DFT code", "energy_above_hull_meV_per_atom": 0, "magnetic_order": "none"}, "notes_on_the_results": {"notes": ["Within 1.5 eV of the Fermi level the density of states, per eV and atom and averaged over about 0.1 eV, is highest (1.34) at +1.40 eV. Within 1.5 eV of the Fermi level it is lowest (0.22) at +0.45 eV.", "The rest of the states lies in shells that aren't named, such as most elements' outer s, or in no orbital, as between the atoms. At the Fermi level it is so large that the named shells are a poor description. Most metals' empty p shells aren't projected on, so their neighbours' counts and shares take in part of that weight."]}, "run_times": {"this_property": ["Our DFT code, r²SCAN single point with density of states (24 atoms, 5×5×5 k-mesh, 10×10×10 k-mesh for the density of states): 17 s on 16 vCPUs (AMD EPYC)."]}}